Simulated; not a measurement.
{"formula": "La5Sn3S", "space_group": "P6_3/mcm", "property": "magnetic ordering temperature, exchange couplings and magnons", "method": {"name": "r²SCAN linear response, with a classical Monte Carlo", "program": "The DFT code and UppASD 6.0.2"}, "notes": ["The spins are turned slightly, with all the electrons free to relax, and the energy is mapped on E = −Σ J e·e over pairs of unit vectors, so a positive J favours parallel spins.", "The Curie–Weiss temperature is much rougher than an ordering temperature, and can have the wrong sign where couplings compete.", "A coupling's neighbours are the number of such pairs that an atom of its first site has, on average.", "An element's sites are numbered as they come in the structure.", "The values leave out spin–orbit coupling."], "caution": "Some of these results are doubtful; see the notes after them.", "values": {"curie_temperature_K": 69, "mean_field_temperature_K": 97, "curie_weiss_temperature_K": 97, "model_keeps_the_order": true, "magnon_bandwidth_meV": 199, "spin_wave_stiffness_meV_Å2": 585, "exchange_stiffness_pJ_per_m": 0.71, "mean_spins_with_what_they_induce_μB": {"La1": 0.43}, "chief_couplings": [{"pair": "La1–La1", "distance_Å": 3.57, "neighbours": 2, "J_meV": 6.45}, {"pair": "La1–La1", "distance_Å": 5.54, "neighbours": 3, "J_meV": 2.82}, {"pair": "La1–La1", "distance_Å": 7.13, "neighbours": 2, "J_meV": 0.56}, {"pair": "La1–La1", "distance_Å": 9.03, "neighbours": 6, "J_meV": -0.47}, {"pair": "La1–La1", "distance_Å": 9.59, "neighbours": 6, "J_meV": 0.52}, {"pair": "La1–La1", "distance_Å": 10.23, "neighbours": 12, "J_meV": 0.13}, {"pair": "La1–La1", "distance_Å": 10.7, "neighbours": 2, "J_meV": 0.48}]}, "structure": {"cell": {"a": 9.593, "c": 7.131}, "sites": [["La", "4d", "1/3", "2/3", 0], ["La", "6g", 0.2452, 0, 0.25], ["Sn", "6g", 0.6042, 0, 0.25], ["S", "2b", 0, 0, 0]], "relaxed_in": "r²SCAN", "starting_structure": "a guess, made by putting other elements into another crystal's structure, and relaxing or resizing it with learned potentials"}, "ground_state": {"method": "r²SCAN", "program": "dft", "energy_above_hull_meV_per_atom": 0, "magnetic_order": "ferromagnetic"}, "notes_on_the_results": {"notes": ["No d or f shell in it has a moment of over 0.25 μB, so the model takes the atoms with the largest moments for its spins. Such moments needn't act as rigid spins, so its temperatures may be far off.", "In this calculation it is a metal. The moment on La2 (0.12 μB) counts as induced, and not as a spin. Induced moments are by Hirshfeld's partitioning.", "All of one atom's couplings add up to: La1 +25.1 meV. The model fades them out between 12 and 24 Å, and each sum is of the faded ones, though the chief couplings are given whole.", "In the model this order is stable against every small turn, so no spiral, canting or other order lies lower.", "Moments this small change their size as they turn, which the model leaves out, so the temperatures may be wrong by a factor of two or more.", "The magnons are from linear spin-wave theory without anisotropy. Their stiffness is the geometric mean of three principal values that run from 500 to 630 meV Å². The higher magnons would be broadened by the electrons' spin flips. The model holds these small moments at a fixed size, so its magnons may be far off.", "The response is on a k-mesh of 189 points, with a smearing of 0.1 eV.", "A metal's distant couplings converge slowly. In our test on 142 metals of up to 16 atoms, by the force theorem, a k-mesh 1.5 times as fine, with the couplings faded out by 36 Å, changed the mean-field temperature by a median 1%. It changed those stiffnesses and magnon speeds that we would give as values by a median 3%, and one in ten by over 14%, and it reversed the order's stability against small turns in 9 of the metals.", "The remaining notes are on the crystal's structure and ground state.", "DFT often gives a metal weak moments that the real one lacks, so this one's may not be real."]}, "run_times": {"this_property": ["r²SCAN single point (18 atoms, 36 k-points, spin-polarised, light settings): 24 s on 4 vCPUs (AMD EPYC).", "r²SCAN single point with exchange couplings (18 atoms, 189 k-points, spin-polarised): 9.2 min on 16 vCPUs (Intel Xeon).", "UppASD, classical Heisenberg Monte Carlo temperature scan with the model's ground state and spin waves (4 spins and 786 couplings per cell, supercells of some thousands of spins): 3.2 min on 2 vCPUs (AMD EPYC).", "Together these used 2.6 vCPU-hours."]}}